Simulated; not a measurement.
{"formula": "Hf2GeSi", "space_group": "P2_1/m", "property": "orbital make-up of the electronic states", "method": {"name": "r²SCAN, with Löwdin's projections of the states", "program": "our DFT code", "known_error": "In our tests on 61 crystals, our DFT code and VASP agreed within 0.05 eV on a centre and 1 point on a share nine times in ten, but another choice of orbitals often changes a share by 10 to 60% of itself, and typically moves a centre by 0.1 eV, or by 0.3 for an early metal's d and 0.7 for a metal's p."}, "notes": ["Our DFT code projects the states on free atoms' orbitals, made orthogonal by Löwdin's method, and our own script averages over energy, so counts and shares are approximate.", "A shell's centre is the mean energy of the middle 80% of its filled states, over all its element's atoms, and its marks are the means around their 10% and 90% points. Its count includes its share of the bonds, so a formally empty shell has one too.", "Energies are from the Fermi level, and states are counted down to −17 eV. A shell may have gaps between its marks, so its centre is a mean and needn't be a level. Weight in a distant band can pull a mark far out, and the centre too.", "Densities of states are of both spins, and are converged to about 5%, except beside narrow peaks and in dips. Those at the Fermi level are averaged over about 0.1 eV, so beside a steep edge they take in its tail.", "The rest of the states lies in shells that aren't named, such as most elements' outer s, or in no orbital, as between the atoms. Most metals' empty p shells aren't projected on, so their neighbours' counts and shares take in part of that weight.", "These states are calculated without spin–orbit coupling, which would split Hf 5d."], "caution": "The crystal's structure or ground state is in some doubt; see the notes after the results.", "values": {"filled_shells": {"Hf 5d": {"electrons_per_atom": 3.3, "centre_eV": -2.75, "lower_mark_eV": -7.5, "upper_mark_eV": -0.7}, "Ge 4s": {"electrons_per_atom": 1.2, "centre_eV": -9.76, "lower_mark_eV": -12.1, "upper_mark_eV": -5.7}, "Ge 4p": {"electrons_per_atom": 2.9, "centre_eV": -3.94, "lower_mark_eV": -7.8, "upper_mark_eV": -1.7}, "Si 3p": {"electrons_per_atom": 2.9, "centre_eV": -4.16, "lower_mark_eV": -8.0, "upper_mark_eV": -1.8}}, "states_at_the_fermi_level_per_eV_per_atom": 0.18, "mean_states_per_eV_per_atom_in_ranges_from_the_fermi_level": {"−1.5 to 0 eV": 0.4, "−0.3 to 0 eV": 0.19, "0 to 0.3 eV": 0.22, "0 to 1.5 eV": 0.41}, "shares_at_the_fermi_level_percent": {"Hf 5d": 77, "Ge 4p": 8, "Si 3p": 7, "Ge 4s": 1, "the rest": 7}, "states_at_the_fermi_level_per_eV_per_atom_of_its_element": {"Hf 5d": 0.27, "Ge 4s": 0.006, "Ge 4p": 0.059, "Si 3p": 0.05}}, "structure": {"cell": {"a": 5.272, "b": 3.829, "c": 6.947, "beta": 90.26}, "sites": [["Hf", "2e", 0.1253, 0.25, 0.1675], ["Hf", "2e", 0.3658, 0.25, 0.686], ["Ge", "2e", 0.8421, 0.25, 0.5494], ["Si", "2e", 0.6368, 0.25, 0.042]], "relaxed_in": "r²SCAN", "starting_structure": "a guess, made by putting other elements into another crystal's structure, and relaxing or resizing it with learned potentials"}, "ground_state": {"method": "r²SCAN", "program": "our DFT code", "energy_above_hull_meV_per_atom": 0, "magnetic_order": "none"}, "notes_on_the_results": {"notes": ["Within 1.5 eV of the Fermi level the density of states, per eV and atom and averaged over about 0.1 eV, is highest (0.58) at the upper end of that range. Within 1.5 eV of the Fermi level it is lowest (0.14) at −0.05 eV.", "The remaining notes are on the crystal's structure and ground state.", "Learned potentials relaxed some other structures of this formula and put them higher, and DFT didn't calculate them, so one may still be lower."]}, "run_times": {"this_property": ["Our DFT code, r²SCAN single point with density of states (8 atoms, 315 k-points, 2,210-point k-mesh for the density of states): 34 s on 16 vCPUs (AMD EPYC)."]}}